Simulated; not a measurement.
{"subject": "Diffusion of H along the Σ5 (210)[001] symmetric tilt boundary of Rh (fcc)", "series": ["Solutes and the host's own atoms diffusing along the Σ5 (210)[001] symmetric tilt boundary of Rh (fcc), in which the moving element changes", "Diffusion of H along grain boundaries of Rh (fcc), in which the boundary changes", "Diffusion of H along the Σ5 (210)[001] symmetric tilt boundary of metals, in which the host changes"], "method": "Plane-wave PAW r²SCAN, at a cutoff of 510 eV, with no spin–orbit coupling, zero-point energy, tunnelling or entropy. The periodic cell has 150 sites and one defect, 8.5 Å from its images. Its size is fixed, as are the atoms at its second boundary, 13.1 Å away. The perfect crystal's cell has 108 sites, and meshes that are about as dense. A learned potential proposed the defect's forms and the hops between them, some of several atoms at once, within about 4.5 Å of the boundary. An optimiser of ours then relaxed on r²SCAN's forces the forms that might be lowest, and the forms and saddles of the lowest routes, aiming at 0.03 eV/Å, on 5 k-points and with a Gaussian smearing of 0.25 eV. Those runs had no spin. Hops in which atoms pass from site to site in a ring round the cell were left out. Each relaxed hop was traced from end to end, in steps that move no atom by more than about 0.7 Å, so a short one may have no points but its ends and its top. No frequencies were calculated. Each energy is a single point on 25 k-points, with a search for lower electronic states, extrapolated from a smearing of 0.15 eV. There the program solves a few k-points and interpolates to the rest, and the search's trials take a coarser mesh. The other methods are such single points on r²SCAN's deciding structures, on 25 k-points, scaled to their own volume of Rh: PBEsol (480 eV, lengths × 0.9943) and RPBE (480 eV, lengths × 1.0142). Lengths, charges and moments are r²SCAN's. A route is a chain of hops that carries H on without end, at least partly along the named direction, and its migration barrier is its highest point over that defect's lowest form. Each activation energy counts from the lowest state in its own cell, so where the boundary binds the mover it can have a higher one than the crystal and still carry more. An activation energy adds the cost of forming that defect from the lowest state of H in the same cell, with the host's atoms taken from or given to the perfect crystal. H was made to travel only as an interstitial.", "known_errors": "In random cases without a gap, a second search, twice as hard and on another potential, changed the easiest direction's value by 0.03 eV on average (2% of the mean value), and by over 0.1 eV in 4 of 32, and the other direction's by 0.02 eV on average (1% of the mean value), and by over 0.1 eV in 3 of 32. In tests, mostly of metals' grain boundaries, a new search in a cell of about twice the area changed the easiest direction's value by 0.15 eV on average (8% of the mean value), and by over 0.1 eV in 7 of 12, and the other direction's by 0.13 eV on average (6% of the mean value), and by over 0.1 eV in 3 of 11. One ordered boundary or interface at 0 K isn't a real one, which is more disordered and has many routes.", "lab_check": "This sort missed its lab check, of activation energies in metals. Differences between guests in one metal were off by 0.41 eV, or 148% of their measured size. Differences between metals' self-diffusion were off by 0.50 eV, or 54% of their measured size. Most guests' measurements are of the triple product, which includes segregation, and were compared with the route's top over the guest in the perfect crystal. The median of three of our higher-energy boundaries stood for a polycrystal. Each was taken in its easiest direction, though a real polycrystal needs the harder ones too.", "clean_boundary": {"method": "r²SCAN", "crystal": "fcc", "sigma": 5, "disorientation_deg": 36.87, "energy_J_m2": 1.457, "excess_volume_A": 0.38, "work_of_separation_J_m2": 4.15, "roomiest_hole_radius_A": 2.2, "roomiest_hole_radius_in_the_bulk_A": 1.9, "repeat_in_coincidence_cells": 1, "found_by": "A search of 1,798 trials on interatomic potentials, ranked by the learned PET-MAD, varied the grains' slide, the boundary's number of atoms and its repeat, at the crystal's composition. r²SCAN relaxed the lowest candidates, and this is the lowest of those that ended soundly, or the simplest that ties with it."}, "in_the_perfect_crystal": [{"defect": "H on a site", "searched": {"PET-MAD": {"starts": 5, "forms": 1}, "r²SCAN": {"forms": 1}}, "forms": [{"form": "A", "H": {"neighbours_A": {"Rh": [1.81, 1.81, 1.81]}, "next_atom_beyond_those_A": 2.94, "Voronoi_volume_A3": 12.0, "from_the_nearest_Rh_site_A": 1.25, "Bader_charge_e": -0.11}, "over_the_lowest_form_eV": {"r²SCAN": 0.0}}], "lowest_form_over_the_lowest_state_of_H_here_eV": {"r²SCAN": 1.33, "PBEsol": 1.6, "RPBE": 1.29}}, {"defect": "H as an interstitial", "searched": {"PET-MAD": {"starts": 23, "forms": 2, "paths": 8}, "r²SCAN": {"forms": 2, "paths": 1}}, "forms": [{"form": "A", "H": {"neighbours_A": {"Rh": [1.94, 1.94, 1.94, 1.94, 1.94, 1.94]}, "next_atom_beyond_those_A": 3.3, "Voronoi_volume_A3": 7.3, "Bader_charge_e": -0.1}, "over_the_lowest_form_eV": {"r²SCAN": 0.0}}, {"form": "B", "H": {"neighbours_A": {"Rh": [1.74, 1.74, 1.74, 1.74]}, "next_atom_beyond_those_A": 3.16, "Voronoi_volume_A3": 8.3, "Bader_charge_e": -0.18}, "over_the_lowest_form_eV": {"r²SCAN": 0.24}}], "lowest_form_over_the_lowest_state_of_H_here_eV": {"r²SCAN": 0.0, "PBEsol": 0.0, "RPBE": 0.0}, "main_hops": [{"hop": 1, "between_forms": ["A", "B"], "atoms_that_move_A": [["H", 1.64]], "H_at_the_top": {"neighbours_A": {"Rh": [1.67, 1.67, 1.68]}, "next_atom_beyond_those_A": 2.21, "Voronoi_volume_A3": 8.2, "Bader_charge_e": -0.14}, "top_over_its_two_ends_eV": {"r²SCAN": [0.38, 0.14]}, "top_over_the_lowest_form_eV": {"r²SCAN": 0.38}}], "lowest_route_in_any_direction": {"hops_in_a_repeat": 2, "repeat_A": 2.69, "highest_hop": 1, "migration_barrier_eV": {"r²SCAN": 0.38, "PBEsol": 0.49, "RPBE": 0.37}}}], "at_the_boundary": [{"defect": "H on a site", "searched": {"PET-MAD": {"starts": 27, "forms": 15}, "r²SCAN": {"forms": 4}}, "forms": [{"form": "A", "H": {"height_A": 0.31, "neighbours_A": {"Rh": [1.88, 1.93, 1.96, 1.96, 2.32]}, "next_atom_beyond_those_A": 3.12, "Voronoi_volume_A3": 10.9, "from_the_nearest_Rh_site_A": 1.76, "Bader_charge_e": -0.12}, "over_the_lowest_form_eV": {"r²SCAN": 0.0}}, {"form": "B", "H": {"height_A": 1.18, "neighbours_A": {"Rh": [1.8, 1.86, 1.87]}, "next_atom_beyond_those_A": 2.42, "Voronoi_volume_A3": 11.8, "from_the_nearest_Rh_site_A": 1.28, "Bader_charge_e": -0.15}, "over_the_lowest_form_eV": {"r²SCAN": 0.03}}, {"form": "C", "H": {"height_A": 0.49, "neighbours_A": {"Rh": [1.74, 1.77]}, "next_atom_beyond_those_A": 2.37, "Voronoi_volume_A3": 12.7, "from_the_nearest_Rh_site_A": 1.2, "Bader_charge_e": -0.11}, "over_the_lowest_form_eV": {"r²SCAN": 0.05}}], "lowest_form_over_the_lowest_state_of_H_here_eV": {"r²SCAN": 1.03, "PBEsol": 1.14, "RPBE": 0.93}}, {"defect": "H as an interstitial", "searched": {"PET-MAD": {"starts": 71, "forms": 21, "paths": 228}, "r²SCAN": {"forms": 4, "paths": 4, "further_tops_looked_at": 14}}, "forms": [{"form": "A", "H": {"height_A": 0.05, "neighbours_A": {"Rh": [1.87, 1.88, 1.98, 2.0]}, "next_atom_beyond_those_A": 2.54, "Voronoi_volume_A3": 9.8, "Bader_charge_e": -0.09}, "over_the_lowest_form_eV": {"r²SCAN": 0.0}}, {"form": "B", "H": {"height_A": 0.85, "neighbours_A": {"Rh": [1.79, 1.96, 1.97, 2.08, 2.11]}, "next_atom_beyond_those_A": 2.78, "Voronoi_volume_A3": 9.4, "Bader_charge_e": -0.09}, "over_the_lowest_form_eV": {"r²SCAN": 0.2}}, {"form": "C", "H": {"height_A": 1.48, "neighbours_A": {"Rh": [1.78, 1.96, 1.97, 1.97, 1.99, 2.34]}, "next_atom_beyond_those_A": 3.08, "Voronoi_volume_A3": 8.0, "Bader_charge_e": -0.12}, "over_the_lowest_form_eV": {"r²SCAN": 0.25}}, {"form": "D", "H": {"height_A": 1.29, "neighbours_A": {"Rh": [1.73, 1.8, 1.82, 1.85]}, "next_atom_beyond_those_A": 2.94, "Voronoi_volume_A3": 9.1, "Bader_charge_e": -0.18}, "over_the_lowest_form_eV": {"r²SCAN": 0.33}}], "lowest_form_over_the_lowest_state_of_H_here_eV": {"r²SCAN": 0.0, "PBEsol": 0.0, "RPBE": 0.0}, "main_hops": [{"hop": 1, "between_forms": ["A", "B"], "atoms_that_move_A": [["H", 2.25]], "H_at_the_top": {"height_A": 0.65, "neighbours_A": {"Rh": [1.71, 1.83]}, "next_atom_beyond_those_A": 2.35, "Voronoi_volume_A3": 10.0, "Bader_charge_e": -0.07}, "top_over_its_two_ends_eV": {"r²SCAN": [0.27, 0.07]}, "top_over_the_lowest_form_eV": {"r²SCAN": 0.27}}, {"hop": 2, "between_forms": ["A", "C"], "atoms_that_move_A": [["H", 2.43]], "H_at_the_top": {"height_A": 0.98, "neighbours_A": {"Rh": [1.7, 1.75, 1.78]}, "next_atom_beyond_those_A": 2.49, "Voronoi_volume_A3": 9.6, "Bader_charge_e": -0.14}, "top_over_its_two_ends_eV": {"r²SCAN": [0.31, 0.06]}, "top_over_the_lowest_form_eV": {"r²SCAN": 0.31}}, {"hop": 3, "between_forms": ["A", "D"], "atoms_that_move_A": [["H", 1.91]], "H_at_the_top": {"height_A": 0.97, "neighbours_A": {"Rh": [1.7, 1.74, 1.77]}, "next_atom_beyond_those_A": 2.2, "Voronoi_volume_A3": 9.4, "Bader_charge_e": -0.16}, "top_over_its_two_ends_eV": {"r²SCAN": [0.38, 0.06]}, "top_over_the_lowest_form_eV": {"r²SCAN": 0.38}}, {"hop": 4, "between_forms": ["B", "D"], "atoms_that_move_A": [["H", 1.51]], "H_at_the_top": {"height_A": 1.17, "neighbours_A": {"Rh": [1.7, 1.76, 1.78]}, "next_atom_beyond_those_A": 2.22, "Voronoi_volume_A3": 9.4, "Bader_charge_e": -0.14}, "top_over_its_two_ends_eV": {"r²SCAN": [0.19, 0.06]}, "top_over_the_lowest_form_eV": {"r²SCAN": 0.39}}], "lowest_route_along_[001]": {"hops_in_a_repeat": 2, "repeat_A": {"[001]": 3.8, "[1-20]": 0.0}, "highest_hop": 2, "migration_barrier_eV": {"r²SCAN": 0.31, "PBEsol": 0.4, "RPBE": 0.29}}, "lowest_route_along_[1-20]": {"hops_in_a_repeat": 3, "repeat_A": {"[001]": 1.9, "[1-20]": 4.25}, "highest_hop": 4, "migration_barrier_eV": {"r²SCAN": 0.39, "PBEsol": 0.5, "RPBE": 0.36}}}], "result": {"in the perfect crystal": {"carried_in_r²SCAN_by": "H as an interstitial", "activation_energy_eV": {"r²SCAN": 0.38, "PBEsol": 0.49, "RPBE": 0.37}}, "along [001]": {"carried_in_r²SCAN_by": "H as an interstitial", "activation_energy_eV": {"r²SCAN": 0.31, "PBEsol": 0.4, "RPBE": 0.29}}, "along [1-20]": {"carried_in_r²SCAN_by": "H as an interstitial", "activation_energy_eV": {"r²SCAN": 0.39, "PBEsol": 0.5, "RPBE": 0.36}}, "segregation_energy_eV_negative_if_bound": {"r²SCAN": -0.46, "PBEsol": -0.47, "RPBE": -0.39}, "easiest_top_over_the_lowest_state_in_the_perfect_crystal_eV": {"r²SCAN": -0.15, "PBEsol": -0.07, "RPBE": -0.1}, "easiest_direction_less_the_perfect_crystal_eV": {"r²SCAN": -0.07, "PBEsol": -0.09, "RPBE": -0.09}, "agreement": "The methods agree on the sign. In r²SCAN, PBEsol and RPBE the activation energy is lower along the boundary. They span 0.02 eV, or 22% of the largest.", "with_the_segregation_energy_counted": {"about": "That difference plus the segregation energy is the change in the activation energy of the flux of H, while it's dilute and in equilibrium with the perfect crystal. A strongly bound one soon fills its sites, and then gains less.", "easiest_direction_less_the_perfect_crystal_eV": {"r²SCAN": -0.53, "PBEsol": -0.56, "RPBE": -0.47}, "agreement": "The methods agree on the sign. In r²SCAN, PBEsol and RPBE that flux has a lower activation energy along the boundary. They span 0.09 eV, or 16% of the largest."}, "log10_rates": {"about": "The common logarithm of (kT/h) exp(−E/kT), per second, with that activation energy as E. The prefactor is assumed, and entropies and correlation are left out, so it may be off by a few powers of ten.", "at_100_C": {"easiest direction": {"r²SCAN": 8.7, "PBEsol": 7.5, "RPBE": 9.0, "spread": 1.5}, "perfect crystal": {"r²SCAN": 7.8, "PBEsol": 6.3, "RPBE": 7.9, "spread": 1.6}}, "at_400_C": {"easiest direction": {"r²SCAN": 10.8, "PBEsol": 10.2, "RPBE": 11.0, "spread": 0.8}, "perfect crystal": {"r²SCAN": 10.3, "PBEsol": 9.5, "RPBE": 10.4, "spread": 0.9}}}}, "structures": {"of": "H as an interstitial, at the boundary, relaxed in r²SCAN", "cell_A": [[9.5016, -4.2492, 0.0], [0.0, 8.4984, 0.0], [0.0, 0.0, 26.248]], "boundary_at_z_A": 13.12, "symbols": "Rh Rh Rh Rh Rh Rh Rh Rh Rh Rh Rh Rh Rh Rh Rh Rh Rh Rh Rh Rh Rh Rh Rh Rh Rh Rh Rh Rh Rh Rh Rh Rh Rh Rh Rh Rh Rh Rh Rh Rh Rh Rh Rh Rh Rh Rh Rh Rh Rh Rh Rh Rh Rh Rh Rh Rh Rh Rh Rh Rh Rh Rh Rh Rh Rh Rh Rh Rh Rh Rh Rh Rh Rh Rh Rh Rh Rh Rh Rh Rh Rh Rh Rh Rh Rh Rh Rh Rh Rh Rh Rh Rh Rh Rh Rh Rh Rh Rh Rh Rh Rh Rh Rh Rh Rh Rh Rh Rh Rh Rh Rh Rh Rh Rh Rh Rh Rh Rh Rh Rh Rh Rh Rh Rh Rh Rh Rh Rh Rh Rh Rh Rh Rh Rh Rh Rh Rh Rh Rh Rh Rh Rh Rh Rh Rh Rh Rh Rh Rh Rh H", "lowest_form_A": [[0.95, 2.61, 1.15], [2.85, 0.88, 1.79], [2.85, 0.83, 24.38], [0.95, 2.54, 25.02], [0.95, 0.02, 26.21], [4.75, 2.61, 1.15], [6.65, 0.88, 1.79], [6.65, 0.83, 24.38], [4.75, 2.54, 25.02], [4.75, 0.02, 26.21], [2.85, 6.86, 1.15], [4.75, 5.13, 1.79], [4.75, 5.08, 24.38], [2.85, 6.79, 25.02], [2.85, 4.27, 26.21], [8.55, 2.61, 1.15], [10.45, 0.88, 1.79], [10.45, 0.83, 24.38], [8.55, 2.54, 25.02], [8.55, 0.02, 26.21], [6.65, 6.86, 1.15], [8.55, 5.13, 1.79], [8.55, 5.08, 24.38], [6.65, 6.79, 25.02], [6.65, 4.27, 26.21], [-0.95, 3.43, 2.69], [0.95, 1.71, 3.58], [2.85, 0.02, 4.38], [-0.95, 2.57, 5.24], [0.95, 0.88, 6.12], [0.95, 3.43, 6.91], [2.85, 1.74, 7.79], [0.95, 0.03, 8.66], [0.95, 2.6, 9.46], [2.85, 0.87, 10.34], [-0.95, 3.42, 11.23], [0.96, 1.69, 11.9], [0.96, 4.24, 13.09], [0.96, 1.64, 14.27], [-0.95, 3.37, 14.93], [2.85, 0.83, 15.82], [0.95, 2.55, 16.7], [-0.95, 4.24, 17.51], [2.85, 1.69, 18.37], [0.95, 3.38, 19.25], [0.95, 0.82, 20.04], [-0.95, 2.52, 20.92], [0.95, 4.22, 21.79], [0.95, 1.65, 22.59], [-0.95, 3.38, 23.48], [2.85, 3.43, 2.69], [4.75, 1.71, 3.58], [6.65, 0.02, 4.38], [2.85, 2.57, 5.24], [4.75, 0.88, 6.12], [4.75, 3.44, 6.91], [6.65, 1.74, 7.79], [4.75, 0.03, 8.66], [4.75, 2.6, 9.46], [6.65, 0.88, 10.34], [2.85, 3.42, 11.25], [4.75, 1.7, 11.9], [4.75, 4.22, 13.09], [4.75, 1.65, 14.27], [2.85, 3.38, 14.92], [6.65, 0.83, 15.83], [4.75, 2.55, 16.71], [2.85, 4.23, 17.5], [6.65, 1.69, 18.38], [4.75, 3.38, 19.25], [4.75, 0.82, 20.04], [2.85, 2.52, 20.92], [4.75, 4.22, 21.79], [4.75, 1.65, 22.59], [2.85, 3.38, 23.48], [0.95, 7.68, 2.69], [2.85, 5.96, 3.58], [4.75, 4.28, 4.38], [0.95, 6.82, 5.24], [2.85, 5.12, 6.12], [2.85, 7.68, 6.91], [4.75, 5.99, 7.79], [2.85, 4.28, 8.66], [2.85, 6.85, 9.46], [4.75, 5.12, 10.34], [0.95, 7.67, 11.25], [2.85, 5.95, 11.9], [2.86, 8.47, 13.09], [2.85, 5.9, 14.27], [0.95, 7.63, 14.91], [4.75, 5.08, 15.82], [2.85, 6.8, 16.71], [0.95, 8.48, 17.5], [4.75, 5.94, 18.37], [2.85, 7.63, 19.25], [2.85, 5.07, 20.04], [0.95, 6.77, 20.92], [2.85, 8.47, 21.79], [2.85, 5.9, 22.59], [0.95, 7.63, 23.48], [6.65, 3.43, 2.69], [8.55, 1.71, 3.58], [10.45, 0.02, 4.38], [6.65, 2.57, 5.24], [8.55, 0.88, 6.12], [8.55, 3.44, 6.91], [10.45, 1.74, 7.79], [8.55, 0.04, 8.65], [8.55, 2.6, 9.45], [10.45, 0.88, 10.34], [6.65, 3.42, 11.25], [8.55, 1.72, 11.9], [8.55, 4.24, 13.09], [8.55, 1.68, 14.27], [6.65, 3.38, 14.91], [10.45, 0.83, 15.83], [8.55, 2.55, 16.71], [6.65, 4.23, 17.5], [10.45, 1.69, 18.38], [8.55, 3.38, 19.26], [8.55, 0.82, 20.05], [6.65, 2.52, 20.92], [8.55, 4.22, 21.79], [8.55, 1.65, 22.59], [6.65, 3.38, 23.48], [4.75, 7.68, 2.69], [6.65, 5.96, 3.58], [8.55, 4.28, 4.38], [4.75, 6.82, 5.24], [6.65, 5.12, 6.12], [6.65, 7.68, 6.91], [8.55, 5.99, 7.79], [6.65, 4.28, 8.66], [6.65, 6.85, 9.46], [8.55, 5.12, 10.35], [4.75, 7.67, 11.25], [6.64, 5.94, 11.9], [6.64, 8.49, 13.09], [6.64, 5.89, 14.27], [4.75, 7.62, 14.92], [8.55, 5.07, 15.82], [6.65, 6.8, 16.7], [4.75, 8.48, 17.5], [8.55, 5.94, 18.37], [6.65, 7.63, 19.25], [6.65, 5.07, 20.04], [4.75, 6.76, 20.92], [6.65, 8.47, 21.79], [6.65, 5.9, 22.59], [4.75, 7.63, 23.48], [-0.94, 3.69, 13.08]], "top_of_the_easiest_route_A": [[0.95, 2.61, 1.15], [2.85, 0.88, 1.79], [2.85, 0.83, 24.38], [0.95, 2.54, 25.02], [0.95, 0.02, 26.21], [4.75, 2.61, 1.15], [6.65, 0.88, 1.79], [6.65, 0.83, 24.38], [4.75, 2.54, 25.02], [4.75, 0.02, 26.21], [2.85, 6.86, 1.15], [4.75, 5.13, 1.79], [4.75, 5.08, 24.38], [2.85, 6.79, 25.02], [2.85, 4.27, 26.21], [8.55, 2.61, 1.15], [10.45, 0.88, 1.79], [10.45, 0.83, 24.38], [8.55, 2.54, 25.02], [8.55, 0.02, 26.21], [6.65, 6.86, 1.15], [8.55, 5.13, 1.79], [8.55, 5.08, 24.38], [6.65, 6.79, 25.02], [6.65, 4.27, 26.21], [-0.95, 3.44, 2.69], [0.95, 1.72, 3.58], [2.85, 0.04, 4.38], [-0.95, 2.58, 5.24], [0.96, 0.89, 6.12], [0.96, 3.45, 6.91], [2.86, 1.76, 7.79], [0.96, 0.06, 8.66], [0.96, 2.62, 9.46], [2.86, 0.9, 10.35], [-0.95, 3.45, 11.23], [0.96, 1.76, 11.91], [0.98, 4.41, 12.97], [0.97, 1.53, 14.27], [-1.02, 3.36, 14.95], [2.86, 0.79, 15.83], [0.95, 2.52, 16.7], [-0.96, 4.21, 17.52], [2.84, 1.66, 18.38], [0.94, 3.36, 19.25], [0.95, 0.8, 20.04], [-0.95, 2.5, 20.92], [0.95, 4.21, 21.79], [0.95, 1.64, 22.59], [-0.95, 3.37, 23.48], [2.85, 3.44, 2.69], [4.75, 1.72, 3.58], [6.65, 0.04, 4.38], [2.85, 2.58, 5.25], [4.76, 0.89, 6.12], [4.76, 3.45, 6.91], [6.66, 1.76, 7.79], [4.76, 0.06, 8.66], [4.76, 2.62, 9.46], [6.66, 0.9, 10.34], [2.87, 3.45, 11.23], [4.76, 1.73, 11.9], [4.75, 4.24, 13.09], [4.74, 1.62, 14.27], [2.86, 3.35, 14.92], [6.64, 0.81, 15.83], [4.74, 2.52, 16.71], [2.84, 4.21, 17.51], [6.64, 1.67, 18.38], [4.74, 3.36, 19.26], [4.75, 0.8, 20.04], [2.85, 2.5, 20.92], [4.75, 4.21, 21.79], [4.75, 1.64, 22.59], [2.85, 3.37, 23.48], [0.95, 7.69, 2.69], [2.85, 5.97, 3.58], [4.75, 4.28, 4.38], [0.95, 6.83, 5.24], [2.86, 5.14, 6.12], [2.85, 7.7, 6.91], [4.76, 6.01, 7.79], [2.86, 4.31, 8.65], [2.86, 6.88, 9.45], [4.76, 5.15, 10.34], [0.96, 7.71, 11.26], [2.88, 5.99, 11.89], [2.87, 8.46, 13.1], [2.86, 5.88, 14.28], [0.95, 7.57, 14.93], [4.74, 5.05, 15.83], [2.85, 6.77, 16.71], [0.94, 8.46, 17.51], [4.74, 5.91, 18.38], [2.85, 7.61, 19.26], [2.84, 5.05, 20.04], [0.95, 6.75, 20.92], [2.85, 8.46, 21.79], [2.85, 5.89, 22.59], [0.95, 7.62, 23.48], [6.65, 3.44, 2.69], [8.55, 1.72, 3.58], [10.45, 0.04, 4.38], [6.66, 2.58, 5.24], [8.56, 0.89, 6.12], [8.56, 3.45, 6.91], [10.46, 1.76, 7.79], [8.56, 0.06, 8.65], [8.56, 2.63, 9.46], [10.46, 0.91, 10.33], [6.66, 3.45, 11.25], [8.55, 1.74, 11.89], [8.54, 4.22, 13.1], [8.53, 1.64, 14.27], [6.64, 3.35, 14.91], [10.45, 0.81, 15.83], [8.54, 2.52, 16.72], [6.64, 4.21, 17.51], [10.44, 1.66, 18.38], [8.55, 3.36, 19.26], [8.55, 0.8, 20.05], [6.65, 2.5, 20.92], [8.55, 4.21, 21.79], [8.55, 1.64, 22.59], [6.65, 3.37, 23.48], [4.75, 7.69, 2.69], [6.65, 5.97, 3.58], [8.55, 4.28, 4.38], [4.75, 6.83, 5.24], [6.66, 5.14, 6.12], [6.66, 7.7, 6.91], [8.56, 6.01, 7.79], [6.66, 4.31, 8.66], [6.66, 6.87, 9.46], [8.56, 5.15, 10.35], [4.76, 7.7, 11.25], [6.66, 5.98, 11.9], [6.65, 8.49, 13.09], [6.63, 5.86, 14.27], [4.76, 7.6, 14.92], [8.54, 5.04, 15.82], [6.64, 6.77, 16.71], [4.75, 8.46, 17.51], [8.55, 5.91, 18.38], [6.65, 7.61, 19.26], [6.65, 5.05, 20.04], [4.75, 6.75, 20.93], [6.65, 8.46, 21.79], [6.65, 5.89, 22.59], [4.75, 7.62, 23.48], [0.5, 3.24, 14.1]]}, "run_times": ["search for forms and paths on the learned potential PET-MAD, 12 runs (108 to 151 atoms): 2 to 909 s each on 8 vCPUs (AMD EPYC, Intel Xeon).", "search for forms and paths on the learned potential PET-MAD (151 atoms): 2,588 s on 16 vCPUs (AMD EPYC).", "r²SCAN relaxations of forms, paths and saddles in the DFT code, 15 runs (150 to 151 atoms): 193 to 1,838 s each on 16 vCPUs (AMD EPYC, Intel Xeon).", "r²SCAN single point, with a search for lower electronic states, in the DFT code, 12 runs (108 to 151 atoms): 38 to 85 s each on one H100.", "PBEsol stresses of the perfect crystal, for its lattice, in the DFT code (1 atoms): 6 s on 16 vCPUs (AMD EPYC).", "PBEsol single point, with a search for lower electronic states, in the DFT code, 9 runs (108 to 151 atoms): 21 to 47 s each on one H100.", "RPBE stresses of the perfect crystal, for its lattice, in the DFT code (1 atoms): 5 s on 16 vCPUs (AMD EPYC).", "RPBE single point, with a search for lower electronic states, in the DFT code, 9 runs (108 to 151 atoms): 22 to 40 s each on one H100.", "r²SCAN single point, with a search for lower electronic states, in the DFT code, 5 runs (108 to 150 atoms): 302 to 4,268 s each on 16 vCPUs (AMD EPYC 9R45, Intel Xeon).", "PBEsol single point, with a search for lower electronic states, in the DFT code (150 atoms): 664 s on 16 vCPUs (Intel Xeon).", "RPBE single point, with a search for lower electronic states, in the DFT code (150 atoms): 672 s on 16 vCPUs (AMD EPYC).", "r²SCAN relaxations of forms, paths and saddles in the DFT code, 4 runs (108 to 109 atoms): 392 to 655 s each on 8 vCPUs (Intel Xeon).", "PBEsol single point, with a search for lower electronic states, in the DFT code (108 atoms): 21 s on one H200.", "RPBE single point, with a search for lower electronic states, in the DFT code (108 atoms): 22 s on one H200."]}